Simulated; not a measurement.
{"material": "amorphous Si₈₆La₁₄ oxynitride with 19% N", "family": "silicate, aluminate and oxynitride glasses", "design": {"Al": 0, "Mg": 0, "Sr": 0, "La": 14, "Y": 0, "Sc": 0, "Ta": 0, "Ti": 0, "nitrogen": 19}, "nominal_atomic_percent": {"Si": 31.13, "La": 5.07, "O": 51.68, "N": 12.12}, "method": "One small cell of this glass, which a learned potential quenched from the melt. r²SCAN in the DFT code relaxed the atoms without spin, in a cell whose volume the potential had set, and HSE06 was run on the result. A gap lies between a cell's highest filled and lowest empty levels at Γ, so tail and defect states count. The formation energy is from the elements' crystals and O₂ and N₂ molecules, with no correction. The quench is many orders of magnitude faster than any real melt's, and the glass has no hydrogen or pores, so a deposited film may be denser or lighter. This composition may crystallise, unmix or lose nitrogen when it is really melted.", "check_against_measurements": "None of these values has been checked against measurements.", "atoms_in_the_cell": {"La": 4, "N": 10, "O": 43, "Si": 26}, "shows_crystalline_order": false, "formation_energy_ev_per_atom": -2.627, "r2scan_gap_ev": 3.491, "hse06_gap_ev": 5.111, "relaxation": {"converged": true, "steps": 9, "energy_change_ev": -0.132, "largest_force_left_ev_per_angstrom": 0.038}, "structure_from_the_learned_potential": {"cubic_cell_side_angstrom": 10.497, "positions_angstrom": {"La": [[7.395, 10.156, 3.911], [10.225, 7.108, 4.016], [8.267, 1.244, 7.517], [6.015, 6.141, 2.828]], "N": [[7.323, 8.957, 9.347], [9.283, 7.657, 10.22], [7.156, 8.675, 1.646], [3.2, 5.049, 5.983], [5.092, 10.053, 5.284], [2.134, 3.842, 8.52], [3.471, 7.93, 6.64], [4.778, 4.068, 2.138], [1.092, 1.241, 9.889], [6.251, 1.142, 8.757]], "O": [[8.204, 3.402, 8.56], [0.514, 5.527, 10.085], [6.135, 7.885, 6.592], [7.336, 5.952, 9.234], [10.26, 4.984, 7.618], [1.686, 0.763, 7.202], [4.717, 6.764, 4.417], [4.429, 7.804, 1.379], [2.298, 4.217, 3.243], [10.319, 2.575, 6.572], [2.716, 10.296, 3.694], [0.472, 4.692, 5.084], [7.948, 1.753, 4.925], [6.889, 2.135, 2.132], [4.551, 2.987, 7.375], [1.64, 6.597, 7.964], [6.393, 3.762, 4.118], [0.728, 1.157, 4.646], [5.16, 9.975, 0.104], [2.109, 6.567, 4.49], [8.51, 4.274, 5.644], [2.343, 2.81, 5.89], [8.036, 9.658, 6.053], [1.842, 9.195, 8.626], [9.451, 2.221, 0.978], [9.332, 10.223, 0.653], [4.835, 9.525, 8.066], [3.762, 1.944, 9.568], [7.942, 7.486, 4.683], [4.673, 1.703, 3.638], [7.751, 4.221, 0.657], [0.136, 9.304, 3.728], [9.944, 10.435, 8.238], [5.141, 9.921, 2.723], [8.564, 7.364, 7.386], [10.173, 6.444, 1.968], [0.855, 0.712, 2.043], [8.738, 3.644, 3.087], [5.78, 3.77, 9.494], [3.547, 7.398, 9.471], [1.556, 7.729, 0.658], [3.066, 5.714, 1.111], [2.324, 3.244, 0.822]], "Si": [[2.288, 2.573, 9.834], [3.145, 4.247, 1.814], [4.883, 8.963, 6.539], [2.647, 7.86, 8.167], [10.454, 0.947, 0.718], [3.148, 3.709, 7.05], [8.239, 3.029, 1.64], [5.515, 9.086, 1.379], [1.047, 5.219, 8.597], [0.117, 6.851, 0.484], [5.143, 2.414, 8.823], [2.063, 4.875, 4.681], [8.296, 8.971, 0.35], [4.28, 0.126, 3.954], [3.109, 7.198, 0.522], [1.159, 1.738, 6.062], [7.926, 3.289, 4.478], [7.684, 8.074, 6.203], [1.113, 0.057, 3.501], [9.986, 4.159, 6.296], [1.002, 0.09, 8.541], [5.925, 10.032, 9.156], [7.327, 4.319, 9.525], [8.106, 7.38, 8.963], [5.564, 2.865, 2.942], [3.506, 6.682, 5.484]]}}, "structure_relaxed_by_dft": {"cubic_cell_side_angstrom": 10.497, "positions_angstrom": {"La": [[7.407, 10.183, 3.878], [10.258, 7.084, 4.013], [8.263, 1.234, 7.494], [5.986, 6.122, 2.858]], "N": [[7.328, 8.96, 9.31], [9.281, 7.658, 10.185], [7.162, 8.705, 1.602], [3.229, 5.039, 6.044], [5.08, 9.982, 5.243], [2.135, 3.827, 8.542], [3.469, 7.914, 6.657], [4.751, 4.055, 2.155], [1.089, 1.242, 9.908], [6.268, 1.143, 8.796]], "O": [[8.21, 3.396, 8.538], [0.5, 5.515, 10.097], [6.146, 7.859, 6.591], [7.355, 5.958, 9.17], [10.262, 4.986, 7.633], [1.742, 0.843, 7.256], [4.705, 6.771, 4.451], [4.413, 7.813, 1.419], [2.295, 4.187, 3.286], [10.323, 2.569, 6.577], [2.732, 10.33, 3.644], [0.468, 4.688, 5.127], [7.971, 1.781, 4.902], [6.883, 2.186, 2.114], [4.525, 2.911, 7.401], [1.635, 6.598, 7.997], [6.401, 3.794, 4.106], [0.735, 1.087, 4.701], [5.125, 9.931, 0.06], [2.114, 6.506, 4.526], [8.515, 4.28, 5.642], [2.321, 2.868, 5.844], [7.996, 9.663, 6.018], [1.846, 9.203, 8.619], [9.409, 2.215, 0.957], [9.354, 10.208, 0.623], [4.85, 9.536, 8.027], [3.777, 1.971, 9.655], [7.951, 7.488, 4.647], [4.738, 1.688, 3.682], [7.765, 4.257, 0.618], [0.201, 9.255, 3.689], [9.961, 10.428, 8.212], [5.165, 9.952, 2.677], [8.588, 7.389, 7.336], [10.111, 6.457, 1.952], [0.796, 0.759, 2.083], [8.733, 3.687, 3.06], [5.785, 3.788, 9.477], [3.54, 7.394, 9.505], [1.533, 7.727, 0.668], [3.038, 5.73, 1.172], [2.281, 3.272, 0.841]], "Si": [[2.288, 2.57, 9.869], [3.115, 4.253, 1.846], [4.893, 8.928, 6.525], [2.651, 7.859, 8.194], [10.433, 0.958, 0.725], [3.158, 3.687, 7.084], [8.226, 3.072, 1.614], [5.515, 9.087, 1.351], [1.051, 5.214, 8.61], [0.095, 6.853, 0.473], [5.154, 2.401, 8.864], [2.073, 4.791, 4.761], [8.298, 8.972, 0.305], [4.301, 0.106, 3.927], [3.093, 7.211, 0.557], [1.166, 1.75, 6.078], [7.938, 3.312, 4.455], [7.683, 8.074, 6.16], [1.124, 0.052, 3.498], [9.974, 4.144, 6.325], [1.003, 0.105, 8.537], [5.922, 10.026, 9.135], [7.335, 4.332, 9.481], [8.113, 7.394, 8.912], [5.57, 2.864, 2.951], [3.486, 6.662, 5.507]]}}, "run_times": ["a learned potential's quench at 7 K/ps in LAMMPS, 4 melts to a run, 4 runs (398 to 400 atoms): 2,864 to 4,769 s each on 4 vCPUs (AMD EPYC, Intel Xeon).", "a learned potential's quench of 6 small cells in LAMMPS (80 atoms): 173 s on 4 vCPUs (Intel Xeon).", "r²SCAN relaxation, 6 runs (80 to 83 atoms): 27 to 111 s each on 16 vCPUs (AMD EPYC, Intel Xeon).", "r²SCAN single point, 6 runs (80 to 83 atoms): 6 to 15 s each on 16 vCPUs (AMD EPYC, Intel Xeon).", "HSE06 single point, 6 runs (80 to 83 atoms): 11 to 17 s each on 16 vCPUs (AMD EPYC)."]}